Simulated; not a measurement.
{"title": "F dissolved in Ti₂N, between its sites and at its vacancies", "series": ["F in conducting nitrides, at vacancies", "F in conducting nitrides, between the sites", "Light impurities in Ti₂N, at N vacancies", "Light impurities in Ti₂N, at Ti vacancies", "Light impurities in Ti₂N, between the sites"], "method": "Plane-wave PAW DFT in VASP 6.6.1, in a neutral periodic cell of the ideal crystal, of fixed size, with no spin–orbit coupling. The supercells have no spin, though PBEsol tested the guest's main structures for a moment. The learned potentials PET-MAD-S 1.6 and PET-OMat-S 1.0 proposed structures and shaped the optimiser's steps, and give none of the values. r²SCAN relaxed them with quicker settings: a coarse 2×2×2 k-mesh, a smearing of 0.2 eV, a cutoff of 400 eV, and softer PAW datasets, some with fewer semicore shells. Those also gave the guest's force constants, by central differences with the host held still. Its final energies are single points at 500 eV, with the recommended or harder datasets, on a 5×5×5 mesh in the coarse mesh's density (Harris's energy), extrapolated from a smearing of 0.1 eV to none. For those each structure was given any symmetry that it had within 0.1 Å, and stretched to those datasets' lattice, which was relaxed at 800 eV. r²SCAN+rVV10, PBEsol and RPBE gave single points at those structures on the coarse mesh, stretched to each one's own lattice (for r²SCAN+rVV10 only to first order, by the pressure), and take r²SCAN's correction for the mesh and its force constants. Each relaxed its own gases and elements.", "search": "Each potential relaxed the guest from starts all over the crystal and within 2.8 Å of each vacancy, and shook the lowest forms. Forms with a neighbour of another element in the vacancy, and the guest at that neighbour's site, were also sought. r²SCAN screened the unlike low ones by single points, and relaxed the likeliest. A lower form can be missed, and the guest meets no other defect or guest. Twenty random cases were searched again, harder and from another seed but with the same potentials. They gave no lower interstitial, and one trap that was 0.04 eV lower. ", "definitions": "A solution energy is that of putting one guest atom in the crystal, in the lowest form found, and is positive where that costs energy. It's static unless it has the zero-point energies, of the guest and the gas alone. At a vacancy the guest may take the empty site or lie beside it, and the removed atom joins its own pure element (N₂ gas; hexagonal close-packed Ti), so those energies are lower in a crystal that is poor in that element, and the sites are not for one equilibrium. A binding energy is that gained when an interstitial guest meets a vacancy that is already there. A solubility is the guests per host atom in equilibrium with 1 bar of each named gas, for an ideal gas and guests that don't meet. Above about −2 it only says how far the guest's activity must fall for the solution to be dilute, and any compound that the guest forms with the host would cap it. Values at a temperature count the guest's own harmonic vibrations and its equivalent places, but not the host's vibrations, expansion, melting or changes of phase, which can be worth a decade or two. A relaxation volume is the defect's swelling of the crystal at a fixed shape: the rise in the cell's pressure times its volume, over the bulk modulus for an even scaling of the perfect crystal. A free crystal's can differ much where the crystal is anisotropic or its atoms shift under pressure, and a small one even in sign. The strain energy is roughly what the even swelling would release, and hasn't been taken off.", "known_errors": "We found no sound measurement for this sort of guest and host, so these values are unchecked. In tests, a still finer mesh moved solution and binding energies by up to 0.07 eV (6%) in eight cases, harder datasets at 600 eV by up to 0.04 eV (1%) in six, and a self-consistent density moved five solution energies by up to 0.03 eV (1%). Seventeen metals' vacancies were within 3% of a second program's. The fine mesh's own correction can be 0.6 eV (20 to 60%), so the other methods, which borrow it, aren't wholly independent. The cell's size wasn't tested. Relaxation volumes come from the coarse mesh, and were up to 12% off for five interstitials, and probably about 20% for copper's vacancy, though one doubtful test gave 50%.", "host": {"name": "Ti₂N", "structure": "anti-rutile", "space_group": "P4_2/mnm (136)", "r²SCAN lattice constants, Å": [4.943, 4.943, 3.028], "r²SCAN bulk modulus, under a uniform stretch with no relaxation, GPa": 217, "supercell": "96 sites, about 12 Å or more from their images", "formation energy, eV per atom": {"r²SCAN": -1.45, "r²SCAN+rVV10": -1.51, "PBEsol": -1.47, "RPBE": -1.18}, "r²SCAN mean Bader charges, e": {"Ti": 1.01, "N": -2.02}}, "forms": {"as an interstitial": {"solution energy, eV": {"from F₂ gas": {"static": {"r²SCAN": -2.86, "r²SCAN+rVV10": -2.98, "PBEsol": -2.5, "RPBE": -2.05}, "with zero-point energies": {"r²SCAN": -2.84, "r²SCAN+rVV10": -2.96, "PBEsol": -2.48, "RPBE": -2.02}}, "from HF, leaving H₂": {"static": {"r²SCAN": -0.04, "r²SCAN+rVV10": -0.16, "PBEsol": 0.3, "RPBE": 0.65}, "with zero-point energies": {"r²SCAN": -0.1, "r²SCAN+rVV10": -0.22, "PBEsol": 0.24, "RPBE": 0.59}}}, "agreement": "r²SCAN, r²SCAN+rVV10, PBEsol and RPBE put the static solution energy from F₂ gas from -2.98 to -2.05 eV, a spread of 33% of r²SCAN's value.", "log₁₀ of the solubility in this form": {"under F₂": {"100 °C": {"r²SCAN": 34.2, "r²SCAN+rVV10": 35.7, "PBEsol": 29.3, "RPBE": 23.1}, "400 °C": {"r²SCAN": 17.1, "r²SCAN+rVV10": 18.0, "PBEsol": 14.4, "RPBE": 11.0}, "800 °C": {"r²SCAN": 9.2, "r²SCAN+rVV10": 9.8, "PBEsol": 7.6, "RPBE": 5.4}}, "under HF and H₂": {"100 °C": {"r²SCAN": -3.3, "r²SCAN+rVV10": -1.6, "PBEsol": -7.8, "RPBE": -12.6}, "400 °C": {"r²SCAN": -3.8, "r²SCAN+rVV10": -2.9, "PBEsol": -6.3, "RPBE": -9.0}, "800 °C": {"r²SCAN": -4.0, "r²SCAN+rVV10": -3.4, "PBEsol": -5.5, "RPBE": -7.2}}}, "r²SCAN's lowest form": {"form": "The guest lies 1.78 Å from the nearest site, which is one of Ti.", "guest's nearest atoms' distances, Å": {"Ti": [2.06, 2.06, 2.34, 2.34, 2.34, 2.34], "N": [2.51, 2.51]}, "guest's Bader charge, e": -0.87, "guest's Bader volume, Å³": 9.0, "quanta of the guest's vibrations, meV": [17, 30, 63], "relaxation volume, Å³": 3.5, "strain energy of the fixed cell, eV": 0.01, "atoms around the guest (x y z from it, Å)": "Ti -1.66 1.22 0.00; Ti 1.66 -1.22 0.00; Ti 0.98 1.47 -1.53; Ti -0.98 -1.47 1.53; Ti 0.98 1.47 1.53; Ti -0.98 -1.47 -1.53; N 0.00 2.51 0.00; N 0.00 -2.51 0.00; N -2.45 0.01 -1.50; N 2.45 -0.01 1.50; N 2.45 -0.01 -1.50; N -2.45 0.01 1.50"}}, "at the N vacancy": {"lone vacancy's formation energy, eV": {"r²SCAN": 4.51, "r²SCAN+rVV10": 4.68, "PBEsol": 4.7, "RPBE": 3.74}, "solution energy, with the making of the vacancy, eV": {"from F₂ gas": {"static": {"r²SCAN": 0.91, "r²SCAN+rVV10": 0.96, "PBEsol": 1.25, "RPBE": 0.97}, "with zero-point energies": {"r²SCAN": 0.94, "r²SCAN+rVV10": 1.0, "PBEsol": 1.28, "RPBE": 1.01}}, "from HF, leaving H₂": {"static": {"r²SCAN": 3.73, "r²SCAN+rVV10": 3.79, "PBEsol": 4.05, "RPBE": 3.67}, "with zero-point energies": {"r²SCAN": 3.68, "r²SCAN+rVV10": 3.74, "PBEsol": 4.0, "RPBE": 3.62}}}, "binding energy, eV": {"static": {"r²SCAN": 0.73, "r²SCAN+rVV10": 0.74, "PBEsol": 0.95, "RPBE": 0.72}, "with zero-point energies": {"r²SCAN": 0.72, "r²SCAN+rVV10": 0.73, "PBEsol": 0.94, "RPBE": 0.71}}, "agreement": "r²SCAN, r²SCAN+rVV10, PBEsol and RPBE put the static binding energy from 0.72 to 0.95 eV, a spread of 32% of r²SCAN's value.", "log₁₀ of the vacancies per host atom that would trap half of the guests": {"100 °C": {"r²SCAN": -9.7, "r²SCAN+rVV10": -9.7, "PBEsol": -12.6, "RPBE": -9.5}, "400 °C": {"r²SCAN": -5.3, "r²SCAN+rVV10": -5.3, "PBEsol": -6.9, "RPBE": -5.2}, "800 °C": {"r²SCAN": -3.2, "r²SCAN+rVV10": -3.2, "PBEsol": -4.2, "RPBE": -3.2}}, "in r²SCAN": {"form": "The guest is on a site of N, 0.0 Å from its centre.", "guest's nearest atoms' distances, Å": {"Ti": [2.12, 2.12, 2.18, 2.18, 2.18, 2.18]}, "guest's Bader charge, e": -0.91, "guest's Bader volume, Å³": 8.8, "quanta of the guest's vibrations, meV": [41, 42, 49], "relaxation volume, Å³": 2.6, "strain energy of the fixed cell, eV": 0.0, "atoms around the guest (x y z from it, Å)": "Ti 1.50 1.50 0.00; Ti -1.50 -1.50 0.00; Ti 1.06 -1.06 -1.58; Ti -1.06 1.06 -1.58; Ti 1.06 -1.06 1.58; Ti -1.06 1.06 1.58; N 0.00 0.00 -3.03; N 0.00 0.00 3.03"}}, "at the Ti vacancy": {"lone vacancy's formation energy, eV": {"r²SCAN": 3.83, "r²SCAN+rVV10": 3.98, "PBEsol": 4.06, "RPBE": 3.44}, "solution energy, with the making of the vacancy, eV": {"from F₂ gas": {"static": {"r²SCAN": -0.34, "r²SCAN+rVV10": -0.31, "PBEsol": 0.2, "RPBE": 0.07}, "with zero-point energies": {"r²SCAN": -0.32, "r²SCAN+rVV10": -0.29, "PBEsol": 0.22, "RPBE": 0.09}}, "from HF, leaving H₂": {"static": {"r²SCAN": 2.49, "r²SCAN+rVV10": 2.51, "PBEsol": 3.0, "RPBE": 2.76}, "with zero-point energies": {"r²SCAN": 2.43, "r²SCAN+rVV10": 2.45, "PBEsol": 2.94, "RPBE": 2.71}}}, "binding energy, eV": {"static": {"r²SCAN": 1.3, "r²SCAN+rVV10": 1.31, "PBEsol": 1.35, "RPBE": 1.33}, "with zero-point energies": {"r²SCAN": 1.31, "r²SCAN+rVV10": 1.32, "PBEsol": 1.36, "RPBE": 1.33}}, "agreement": "r²SCAN, r²SCAN+rVV10, PBEsol and RPBE put the static binding energy from 1.30 to 1.35 eV, a spread of 4% of r²SCAN's value.", "log₁₀ of the vacancies per host atom that would trap half of the guests": {"100 °C": {"r²SCAN": -18.0, "r²SCAN+rVV10": -18.2, "PBEsol": -18.7, "RPBE": -18.4}, "400 °C": {"r²SCAN": -10.2, "r²SCAN+rVV10": -10.3, "PBEsol": -10.5, "RPBE": -10.4}, "800 °C": {"r²SCAN": -6.5, "r²SCAN+rVV10": -6.6, "PBEsol": -6.8, "RPBE": -6.7}}, "in r²SCAN": {"form": "The guest lies 1.67 Å from the nearest site, which is one of Ti. Site with no atom of its own within 0.7 Å: Ti (1.7 Å from the guest).", "guest's nearest atoms' distances, Å": {"Ti": [2.08, 2.28, 2.28, 2.31, 2.31], "N": [2.49, 2.56]}, "guest's Bader charge, e": -0.84, "guest's Bader volume, Å³": 10.2, "quanta of the guest's vibrations, meV": [23, 33, 49], "relaxation volume, Å³": -1.3, "strain energy of the fixed cell, eV": 0.0, "atoms around the guest (x y z from it, Å)": "Ti 1.22 -1.68 0.00; Ti -1.40 -1.04 -1.48; Ti -1.40 -1.04 1.48; Ti 1.48 0.91 1.51; Ti 1.48 0.91 -1.51; N -2.49 -0.09 0.00; N 2.56 -0.09 0.00; N 0.07 2.39 -1.55; N 0.07 2.39 1.55; N 0.06 -2.53 1.51; N 0.06 -2.53 -1.51; Ti 1.02 3.33 0.00"}}}, "run_times": ["a perfect crystal, relaxed in r²SCAN in VASP, 3 runs (2 to 6 atoms): 251 to 733 s each on 32 vCPUs (AMD EPYC).", "a perfect crystal, relaxed in PBEsol in VASP, 2 runs (2 to 6 atoms): 151 to 274 s each on 32 vCPUs (AMD EPYC).", "a perfect crystal, relaxed in RPBE in VASP, 2 runs (2 to 6 atoms): 138 to 356 s each on 32 vCPUs (AMD EPYC).", "a perfect crystal, relaxed in r²SCAN+rVV10 in VASP, 2 runs (2 to 6 atoms): 262 to 599 s each on 32 vCPUs (AMD EPYC).", "a reference gas, relaxed in r²SCAN in VASP, with its vibrations, 4 runs (2 atoms): 197 to 355 s each on 16 vCPUs (AMD EPYC, Intel Xeon).", "a reference gas, relaxed in PBEsol in VASP, with its vibrations, 4 runs (2 atoms): 131 to 195 s each on 16 vCPUs (AMD EPYC, Intel Xeon).", "a reference gas, relaxed in RPBE in VASP, with its vibrations, 4 runs (2 atoms): 90 to 185 s each on 16 vCPUs (AMD EPYC).", "a reference gas, relaxed in r²SCAN+rVV10 in VASP, with its vibrations, 4 runs (2 atoms): 550 to 1,448 s each on 16 vCPUs (AMD EPYC).", "single points in r²SCAN and r²SCAN+rVV10 in VASP, with Bader charges by critic2, and r²SCAN's levels on the fine mesh, 8 runs (95 to 97 atoms): 4,032 to 8,774 s each on 32 vCPUs (AMD EPYC, Intel Xeon).", "a PBEsol single point in VASP, on the coarse mesh, 8 runs (95 to 97 atoms): 456 to 661 s each on 16 vCPUs (AMD EPYC, Intel Xeon).", "a RPBE single point in VASP, on the coarse mesh, 8 runs (95 to 97 atoms): 778 to 1,399 s each on 16 vCPUs (AMD EPYC).", "a search for forms and paths with the learned potential PET-MAD-S 1.6, which only proposes structures (97 atoms): 615 s on 8 vCPUs (AMD EPYC).", "a search for forms and paths with the learned potential PET-OMat-S 1.0, which only proposes structures (97 atoms): 937 s on 8 vCPUs (AMD EPYC).", "the choice of the next runs, with any further paths from the learned potential PET-MAD-S 1.6, 5 runs: 2 to 3 s each on 4 vCPUs (AMD EPYC, Intel Xeon).", "a r²SCAN single point in VASP, to screen a proposed structure, 25 runs (95 to 97 atoms): 430 to 1,036 s each on 16 vCPUs (AMD EPYC, Intel Xeon).", "a r²SCAN relaxation in VASP, with the guest's force constants, 4 runs (96 to 97 atoms): 1,511 to 2,773 s each on 32 vCPUs (AMD EPYC, Intel Xeon).", "a r²SCAN search for a saddle in VASP, with the guest's force constants and a descent to its ends, 4 runs (97 atoms): 705 to 4,182 s each on 32 vCPUs (AMD EPYC).", "PBEsol single points in VASP, with and without spin, 4 runs (96 to 97 atoms): 1,401 to 1,826 s each on 16 vCPUs (AMD EPYC).", "a search for single sites' forms with the learned potential PET-MAD-S 1.6, which only proposes structures, 2 runs (95 atoms): 283 to 437 s each on 4 vCPUs (AMD EPYC, Intel Xeon).", "a search for single sites' forms with the learned potential PET-OMat-S 1.0, which only proposes structures, 2 runs (95 atoms): 299 to 453 s each on 4 vCPUs (AMD EPYC).", "a r²SCAN relaxation in VASP, 2 runs (95 atoms): 684 to 1,169 s each on 32 vCPUs (AMD EPYC, Intel Xeon).", "a search for the guest's forms at a vacancy with the learned potential PET-MAD-S 1.6, which only proposes structures, 4 runs (96 atoms): 127 to 284 s each on 8 vCPUs (AMD EPYC).", "a search for the guest's forms at a vacancy with the learned potential PET-OMat-S 1.0, which only proposes structures, 2 runs (96 atoms): 154 to 182 s each on 8 vCPUs (AMD EPYC)."]}